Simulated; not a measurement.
{"series": "The 180° wall on (010), with the tetragonal pattern reversed and the polar layers in register, which is locally Pbca, moving so that the threefold oxygens pass through the cations' plane, into the next tetrahedron along c, in HfO₂ alloyed with La and Ta in the ratio 1:1, in arrangement 1", "what_changes": "the share of its Hf that is replaced", "about": "These values are gathered from the members' own records, and the series may have further members that aren't given here. A pair of members is compared in the methods that have both. The methods disagree on it if two put it in opposite orders, each by more than any stated margin, and it's otherwise too close to tell if one is within that margin. Signs are counted likewise. A percentage is null where the mean size is within the margin. Agreement between methods doesn't show that they're right.", "quantities": [{"quantity": "the wall's energy, in mJ/m²", "methods_and_checks": ["Plane-wave PAW DFT at 0 K in the DFT code. The structures are r²SCAN+rVV10's, and the other methods are single points on those, scaled to their own lattices. No directly measured wall energy was found to check these against."], "members": [{"member": "3.6%", "r²SCAN+rVV10": -30.0, "r²SCAN": -19.0, "PBEsol": -24.0, "LDA": -32.0, "HSE06": -11.0}, {"member": "7.1%", "r²SCAN+rVV10": -58.0, "r²SCAN": -47.0, "PBEsol": -49.0, "LDA": -58.0, "HSE06": -38.0}, {"member": "14.3%", "r²SCAN+rVV10": -53.0, "r²SCAN": -41.0, "PBEsol": -44.0, "LDA": -54.0, "HSE06": -32.0}], "agreement": {"margin": 10.0, "all methods": {"on_each_member's_sign": {"agree": 3, "disagree": 0}, "on_each_pair's_order": {"agree": 2, "disagree": 0, "too_close_to_tell": 1}}, "r²SCAN against r²SCAN+rVV10": {"on_each_member's_sign": {"agree": 3, "disagree": 0}, "on_each_pair's_order": {"agree": 2, "disagree": 0, "too_close_to_tell": 1}, "mean_difference": 11.3, "mean_absolute_difference_as_percent_of_the_mean_size": 24.1, "mean_absolute_difference_in_changes_between_members_as_percent_of_their_mean_size": 3.6}, "PBEsol against r²SCAN+rVV10": {"on_each_member's_sign": {"agree": 3, "disagree": 0}, "on_each_pair's_order": {"agree": 2, "disagree": 0, "too_close_to_tell": 1}, "mean_difference": 8.0, "mean_absolute_difference_as_percent_of_the_mean_size": 17.0, "mean_absolute_difference_in_changes_between_members_as_percent_of_their_mean_size": 10.7}, "LDA against r²SCAN+rVV10": {"on_each_member's_sign": {"agree": 3, "disagree": 0}, "on_each_pair's_order": {"agree": 2, "disagree": 0, "too_close_to_tell": 1}, "mean_difference": -1.0, "mean_absolute_difference_as_percent_of_the_mean_size": 2.1, "mean_absolute_difference_in_changes_between_members_as_percent_of_their_mean_size": 7.1}, "HSE06 against r²SCAN+rVV10": {"on_each_member's_sign": {"agree": 3, "disagree": 0}, "on_each_pair's_order": {"agree": 2, "disagree": 0, "too_close_to_tell": 1}, "mean_difference": 20.0, "mean_absolute_difference_as_percent_of_the_mean_size": 42.6, "mean_absolute_difference_in_changes_between_members_as_percent_of_their_mean_size": 7.1}}}, {"quantity": "the mean barrier to one step of the wall, in mJ/m²", "methods_and_checks": ["Plane-wave PAW DFT at 0 K in the DFT code. The structures are r²SCAN+rVV10's, and the other methods are single points on those, scaled to their own lattices. These barriers are for a periodic cell, and none has been checked against a measurement. In AlN eight defects' effects on one changed by 100% of their mean size, on average, in a cell of twice the area."], "members": [{"member": "3.6%", "note": "The three steps happen to pass no La.", "r²SCAN+rVV10": 289.0, "r²SCAN": 295.0, "PBEsol": 283.0, "LDA": 300.0, "HSE06": 318.0}, {"member": "7.1%", "note": "The three steps happen to pass no Ta.", "r²SCAN+rVV10": 286.0, "r²SCAN": 297.0, "PBEsol": 280.0, "LDA": 292.0, "HSE06": 320.0}, {"member": "14.3%", "r²SCAN+rVV10": 284.0, "r²SCAN": 292.0, "PBEsol": 278.0, "LDA": 292.0, "HSE06": 316.0}], "agreement": {"margin": 10.0, "all methods": {"on_each_member's_sign": {"agree": 3, "disagree": 0}, "on_each_pair's_order": {"agree": 0, "disagree": 0, "too_close_to_tell": 3}}, "r²SCAN against r²SCAN+rVV10": {"on_each_member's_sign": {"agree": 3, "disagree": 0}, "on_each_pair's_order": {"agree": 0, "disagree": 0, "too_close_to_tell": 3}, "mean_difference": 8.33, "mean_absolute_difference_as_percent_of_the_mean_size": 2.9, "mean_absolute_difference_in_changes_between_members_as_percent_of_their_mean_size": null}, "PBEsol against r²SCAN+rVV10": {"on_each_member's_sign": {"agree": 3, "disagree": 0}, "on_each_pair's_order": {"agree": 0, "disagree": 0, "too_close_to_tell": 3}, "mean_difference": -6.0, "mean_absolute_difference_as_percent_of_the_mean_size": 2.1, "mean_absolute_difference_in_changes_between_members_as_percent_of_their_mean_size": null}, "LDA against r²SCAN+rVV10": {"on_each_member's_sign": {"agree": 3, "disagree": 0}, "on_each_pair's_order": {"agree": 0, "disagree": 0, "too_close_to_tell": 3}, "mean_difference": 8.33, "mean_absolute_difference_as_percent_of_the_mean_size": 2.9, "mean_absolute_difference_in_changes_between_members_as_percent_of_their_mean_size": null}, "HSE06 against r²SCAN+rVV10": {"on_each_member's_sign": {"agree": 3, "disagree": 0}, "on_each_pair's_order": {"agree": 0, "disagree": 0, "too_close_to_tell": 3}, "mean_difference": 31.7, "mean_absolute_difference_as_percent_of_the_mean_size": 11.1, "mean_absolute_difference_in_changes_between_members_as_percent_of_their_mean_size": null}}}]}